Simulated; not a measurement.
{"series": "Core-level shifts of the host's atoms around a guest on a site of As next to Si on a site of As in zinc-blende GaAs", "what_changes": "the guest and the charge, and with them at times the shape or the kind of site", "about": "These values are gathered from the members' own records, and the series may have further members that aren't given here. A pair of members is compared in the methods that have both. The methods disagree on it if two put it in opposite orders, each by more than any stated margin, and it's otherwise too close to tell if one is within that margin. Signs are counted likewise. A percentage is null where the mean size is within the margin. Agreement between methods doesn't show that they're right.", "quantities": [{"quantity": "the Ga 2p shift of the defect's own Ga, or else of the one whose bonds it changes most, or if our count of bonds finds none, of the one within 5.5 Å that has the largest initial-state shift, against its own site in the perfect crystal (or, if it's on none, the mean of the sites), in eV", "methods_and_checks": ["Each is a ΔSCF shift in VASP, with a whole core hole, on r²SCAN's structure in a cell of 216 sites, and is positive for a higher binding energy. A small v is a vacancy. This method missed its lab check: r²SCAN's shifts of hosts' atoms were a mean 56% off those measured for the same bonds at surfaces, at interfaces and in films, mostly too large at charged defects and too small at neutral ones, and its shifts of guests were 89% off. That of Si–H in silicon had the wrong sign, and no metal's line was checked. With one k-point, atoms that should be alike beside a deep defect in silicon can differ in their places and shifts, and the most shifted of them is the one given. This host's narrow gap probably gives it the same error."], "members": [{"member": "N_As–Si_As(-1)", "note": "The Ga is on or near a site of its own, 2.1 Å from the nearest part of the defect, and has 1 N at 2.10 Å, 1 Si at 2.42 Å and 2 As at 2.54 Å.", "r²SCAN": -0.29, "HSE06": -0.28, "PBEsol": -0.28}, {"member": "O_As–Si_As(0)", "note": "The Ga is on or near a site of its own, 2.3 Å from the nearest part of the defect, and has 1 Si at 2.34 Å and 2 As at 2.41 to 2.42 Å.", "r²SCAN": 0.11, "HSE06": 0.18, "PBEsol": 0.08}, {"member": "S_As–Si_As(0)", "note": "The Ga is on or near a site of its own, 2.4 Å from the nearest part of the defect, and has 1 Si at 2.37 Å, 2 As at 2.46 Å and 1 S at 2.54 Å.", "r²SCAN": 0.02, "HSE06": 0.03, "PBEsol": 0.01}, {"member": "Se_As–Si_As(0)", "note": "The Ga is on or near a site of its own, 2.4 Å from the nearest part of the defect, and has 1 Si at 2.37 Å, 2 As at 2.45 Å and 1 Se at 2.60 Å.", "r²SCAN": -0.04, "HSE06": -0.04, "PBEsol": -0.04}], "agreement": {"margin": 0.1, "all methods": {"on_each_member's_sign": {"agree": 1, "disagree": 0, "too_close_to_tell": 3}, "on_each_pair's_order": {"agree": 4, "disagree": 0, "too_close_to_tell": 2}}, "HSE06 against r²SCAN": {"on_each_member's_sign": {"agree": 2, "disagree": 0, "too_close_to_tell": 2}, "on_each_pair's_order": {"agree": 4, "disagree": 0, "too_close_to_tell": 2}, "mean_difference": 0.0225, "mean_absolute_difference_as_percent_of_the_mean_size": 19.6, "mean_absolute_difference_in_changes_between_members_as_percent_of_their_mean_size": 16.7}, "PBEsol against r²SCAN": {"on_each_member's_sign": {"agree": 1, "disagree": 0, "too_close_to_tell": 3}, "on_each_pair's_order": {"agree": 4, "disagree": 0, "too_close_to_tell": 2}, "mean_difference": -0.0075, "mean_absolute_difference_as_percent_of_the_mean_size": 10.9, "mean_absolute_difference_in_changes_between_members_as_percent_of_their_mean_size": 10.3}}}]}